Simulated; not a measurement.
{"material": "P4₂/mnm GeO₂(100) on C2/m In₂Si₂O₇(110)", "family": "junctions of semiconductors and insulators", "design": {"substrate": "In2Si2O7", "film": "GeO2", "fit": 1}, "method": "One abrupt interface between two stoichiometric slabs in vacuum, at 0 K, with the film strained to the substrate. Indices are on the axes of each space group's standard setting. Each crystal was relaxed beforehand in r²SCAN+rVV10 in VASP. The learned potential PET-MAD ranked its faces and endings, and with D3 chose the arrangement, and but for magnetic metals and some other magnets set the film's thinning and inner displacements and each slab's far face, which DFT holds as they are. r²SCAN+rVV10 in our DFT code (PAW, 480 eV, dipole correction) relaxed up to 6 Å on each side of the interface, and the same atoms of each slab alone, for up to three pairs of endings. The values are those of the pair with the highest work of separation less the cost of its two cuts, which is the potential's less what the bare slabs gain in DFT. Band edges are those of the unstrained bulk crystals in HSE06, plus any spin–orbit shift from r²SCAN in VASP, lined up by the atoms' potentials in each slab's middle, and followed to the interface along any field there.", "check_against_measurements": {"summary": "The valence offsets were compared with published measurements on 103 pairs, whatever face was measured, and the conduction offsets on 40, many of them derived from measured gaps. They were 0.91 and 0.93 eV off (root mean square). Half of the valence offsets were within 0.38 eV, but 19 missed by over 1 eV, and the worst by 3.9 eV. Sorted afterwards, those with a face that is said to be made neutral by a partly filled plane, or with a warning of a field, did no better than predicting no change, and those with a gap of over 6 eV were about 1.2 eV off. The work and the dipole are unchecked. About a fifth of the library was added after this comparison: most of its magnets, ordered alloys and semimetals, every crystal of over 24 atoms, and those with Pr, Nd or a noble gas.", "properties": {"valence offset": {"bar": "missed, with a mean error in a change of 0.92 eV, against a bar of 0.35 and 1.76 for predicting no change", "least_change_taken_as_resolved": "0.95 eV"}, "conduction offset": {"bar": "missed, with a mean error in a change of 0.70 eV, against a bar of 0.35 and 1.42 for predicting no change", "least_change_taken_as_resolved": "0.95 eV"}}}, "warnings": ["Nothing tests how far the two crystals would react in time, or whether this interface could be grown. Other faces, endings or oxygen contents can give very different values."], "substrate": {"formula": "In2Si2O7", "space_group": "C2/m", "lattice_lengths_A": [6.643, 8.621, 4.704], "face": "(110)", "cells_in_the_ending": 1, "outer_planes_before_relaxing": "O₂, In at 0.4 Å, Si at 0.9 Å, O at 1.6 Å", "on_the_relaxed_bare_face": "each element's outermost atom lies at a depth of 0.0 Å for O, 0.7 Å for In and 0.9 Å for Si", "hse06_gap_eV": 4.78, "r2scan_rvv10_gap_without_spin_orbit_coupling_eV": 3.6, "spin_orbit_coupling_included": true, "bare_ionisation_energy_eV": 8.74, "bare_electron_affinity_eV": 3.97}, "film": {"formula": "GeO2", "space_group": "P4_2/mnm", "lattice_lengths_A": [4.4, 4.4, 2.875], "face": "(100)", "cells_in_the_ending": 1, "outer_planes_before_relaxing": "O, Ge at 0.9 Å, O at 1.7 Å, O at 2.2 Å", "on_the_relaxed_bare_face": "each element's outermost atom lies at a depth of 0.0 Å for O and 1.0 Å for Ge", "note": "The lattice lengths are the unstrained crystal's, and the bare levels the strained film's.", "hse06_gap_eV": 3.75, "r2scan_rvv10_gap_without_spin_orbit_coupling_eV": 2.51, "spin_orbit_coupling_included": true, "bare_ionisation_energy_eV": 9.52, "bare_electron_affinity_eV": 5.77}, "fit": "4 cells of GeO₂(100) on 2 of In₂Si₂O₇(110), with [01-1] along [1-10], in 50.7 Å² and 184 atoms; the film is strained by +3.7% and −3.3% in the plane and +0.2% along its normal", "values": {"valence_offset_eV": -1.14, "conduction_offset_eV": -2.17, "work_of_separation_J_per_m2": 0.3, "shortest_distance_across_A": 2.51, "interface_dipole_eV": -0.36, "alignment": "staggered (type II), with the lower conduction edge in GeO₂ and the higher valence edge in In₂Si₂O₇"}, "standard_errors": {}, "definitions": {"valence_offset_eV": "The film's valence edge less the substrate's.", "conduction_offset_eV": "The film's conduction edge less the substrate's.", "work_of_separation_J_per_m2": "The energy to part the interface into two relaxed slabs, with the film still strained.", "shortest_distance_across_A": "The shortest distance between an atom of the substrate and one of the film.", "interface_dipole_eV": "How far joining raises the film's levels against the substrate's, from where a common vacuum level puts them."}, "search": ["the learned potential PET-MAD, with D3's dispersion, relaxed 32 placings, and has a work of separation of 0.24 J/m² for this one", "In₂Si₂O₇ ends, before relaxing and in one cell of its face, in O₂, In at 0.4 Å, Si at 0.9 Å, O at 1.6 Å", "GeO₂ ends, before relaxing and in one cell of its face, in O, Ge at 0.9 Å, O at 1.7 Å, O at 2.2 Å"], "other_endings": [], "bonding": "shortest distance across 2.51 Å (O–In, the film's atom first); contacts within 1.17 times their covalent radii and 0.7 Å of both atoms' shortest: none", "structure": {"cell_A": [[-0.734, 5.392, 0.0], [-9.408, 0.0, 0.0], [0.0, 0.0, 53.76]], "symbols": "O O In Si O O O Si In O O O O In Si O O O Si In O O O O In Si O O O Si In O O O O In Si O O O Si In O O O O In Si O O O Si In O O O O In Si O O O Si In O O O O In Si O O O Si In O O O O In Si O O O Si In O O O Ge O O Ge O O Ge O O Ge O O Ge O O Ge O O Ge O O Ge O O Ge O O Ge O O Ge O O Ge O O Ge O O Ge O O Ge O O Ge O O Ge O O Ge O O Ge O O Ge O O Ge O O Ge O O Ge O O Ge O O Ge O O Ge O O Ge O O Ge O O Ge O O Ge O O Ge O O Ge O", "substrate_atoms": 88, "positions_from_the_learned_potential_A": [[-2.06, 0.38, 7.47], [-5.12, 2.64, 7.25], [-3.73, 4.0, 7.94], [-1.32, 1.64, 8.19], [-2.42, 2.64, 8.94], [-0.35, 1.06, 9.37], [-4.39, 4.26, 9.9], [-4.53, 0.08, 10.55], [-2.94, 2.99, 11.01], [-1.83, 4.82, 11.34], [-3.64, 1.05, 11.51], [-1.52, 2.23, 12.56], [-4.11, 3.91, 12.57], [-2.2, 0.28, 13.0], [-0.6, 3.25, 13.45], [-1.52, 4.39, 14.18], [-4.55, 2.39, 14.59], [-2.89, 0.4, 15.0], [-3.81, 1.54, 15.73], [-2.2, 4.51, 16.18], [-0.3, 0.87, 16.61], [-2.89, 2.55, 16.62], [-0.78, 3.73, 17.74], [-2.64, 0.02, 17.75], [-1.47, 1.77, 18.18], [-4.57, 4.75, 18.63], [-4.75, 0.49, 19.36], [-3.82, 3.89, 19.77], [-2.15, 1.9, 20.18], [-3.08, 3.03, 20.91], [-0.73, 0.62, 21.36], [-4.27, 2.37, 21.79], [-2.15, 4.05, 21.8], [-4.72, 5.24, 22.8], [-1.83, 1.48, 22.99], [-0.72, 3.29, 23.42], [-3.08, 0.8, 23.77], [-3.95, 2.01, 24.42], [-3.26, 5.2, 24.92], [-1.24, 3.63, 25.51], [-2.38, 4.65, 26.18], [-4.65, 2.25, 26.36], [-3.38, 3.67, 27.05], [-0.96, 0.53, 26.92], [-6.76, 0.38, 7.47], [-0.42, 2.64, 7.25], [-8.44, 4.0, 7.94], [-6.02, 1.64, 8.19], [-7.12, 2.64, 8.94], [-5.06, 1.06, 9.37], [-9.1, 4.26, 9.9], [-9.24, 0.08, 10.55], [-7.64, 2.99, 11.01], [-6.54, 4.82, 11.34], [-8.34, 1.05, 11.51], [-6.22, 2.23, 12.56], [-8.81, 3.91, 12.57], [-6.91, 0.28, 13.0], [-5.3, 3.25, 13.45], [-6.22, 4.39, 14.18], [-9.26, 2.39, 14.59], [-7.59, 0.4, 15.0], [-8.51, 1.54, 15.73], [-6.91, 4.51, 16.18], [-5.0, 0.87, 16.61], [-7.59, 2.55, 16.62], [-5.49, 3.73, 17.74], [-7.34, 0.02, 17.75], [-6.17, 1.77, 18.18], [-9.27, 4.75, 18.63], [-9.46, 0.49, 19.36], [-8.52, 3.89, 19.77], [-6.86, 1.9, 20.18], [-7.78, 3.03, 20.91], [-5.44, 0.62, 21.36], [-8.97, 2.37, 21.79], [-6.86, 4.05, 21.8], [-9.47, 5.24, 22.87], [-6.57, 1.46, 23.02], [-5.42, 3.29, 23.32], [-7.83, 0.83, 23.83], [-8.71, 2.0, 24.55], [-8.02, 5.2, 24.96], [-5.97, 3.58, 25.32], [-7.01, 4.62, 26.09], [-9.32, 2.31, 26.6], [-7.84, 3.68, 27.11], [-5.46, 0.46, 26.75], [-6.85, 3.85, 46.51], [-5.8, 2.71, 45.54], [-7.45, 2.33, 44.78], [-5.27, 3.77, 44.15], [-6.13, 5.29, 43.34], [-6.29, 1.35, 42.5], [-6.66, 4.05, 41.98], [-5.75, 2.59, 41.14], [-7.38, 2.48, 40.28], [-5.21, 3.83, 39.79], [-6.12, 5.29, 38.93], [-6.29, 1.36, 38.08], [-6.66, 4.05, 37.58], [-5.75, 2.59, 36.73], [-7.38, 2.48, 35.88], [-5.21, 3.83, 35.38], [-6.12, 5.29, 34.53], [-6.29, 1.36, 33.67], [-6.64, 4.06, 33.13], [-5.75, 2.6, 32.29], [-7.44, 2.45, 31.47], [-5.26, 3.69, 30.83], [-5.42, 0.04, 30.1], [-6.48, 1.2, 29.16], [-4.31, 2.5, 46.51], [-3.27, 1.36, 45.54], [-4.92, 0.98, 44.78], [-2.73, 2.43, 44.15], [-3.59, 3.94, 43.34], [-3.75, 0.0, 42.5], [-4.12, 2.71, 41.98], [-3.22, 1.25, 41.14], [-4.85, 1.13, 40.28], [-2.68, 2.48, 39.79], [-3.58, 3.94, 38.93], [-3.75, 0.01, 38.08], [-4.12, 2.7, 37.58], [-3.22, 1.25, 36.73], [-4.85, 1.13, 35.88], [-2.68, 2.48, 35.38], [-3.58, 3.94, 34.53], [-3.76, 0.01, 33.68], [-4.12, 2.71, 33.15], [-3.23, 1.24, 32.33], [-4.91, 1.08, 31.51], [-2.76, 2.29, 30.88], [-3.6, 4.12, 30.09], [-4.63, 5.29, 29.16], [-1.78, 1.16, 46.51], [-0.73, 0.02, 45.54], [-3.11, 5.02, 44.78], [-0.2, 1.08, 44.15], [-1.05, 2.59, 43.34], [-1.95, 4.05, 42.5], [-1.59, 1.36, 41.98], [-1.42, 5.29, 41.14], [-3.04, 5.18, 40.28], [-9.55, 1.13, 39.79], [-1.05, 2.59, 38.93], [-1.95, 4.05, 38.08], [-1.59, 1.36, 37.58], [-1.42, 5.29, 36.73], [-3.04, 5.18, 35.88], [-9.55, 1.13, 35.38], [-1.05, 2.59, 34.53], [-1.95, 4.05, 33.68], [-1.58, 1.35, 33.17], [-1.42, 5.28, 32.35], [-3.09, 5.11, 31.53], [-0.2, 1.0, 30.93], [-1.11, 2.66, 30.19], [-2.04, 3.9, 29.26], [-9.38, 5.2, 46.51], [-8.34, 4.06, 45.54], [-0.58, 3.67, 44.78], [-7.8, 5.12, 44.15], [-7.93, 1.24, 43.34], [-8.82, 2.7, 42.5], [-8.46, 0.01, 41.98], [-8.29, 3.94, 41.14], [-9.92, 3.83, 40.28], [-7.75, 5.18, 39.79], [-7.92, 1.25, 38.93], [-8.83, 2.7, 38.08], [-8.46, 0.01, 37.58], [-8.29, 3.94, 36.73], [-9.92, 3.83, 35.88], [-7.75, 5.18, 35.38], [-7.92, 1.25, 34.53], [-8.82, 2.7, 33.68], [-9.18, 5.39, 33.16], [-8.29, 3.94, 32.33], [-0.54, 3.76, 31.52], [-7.83, 5.03, 30.85], [-7.96, 1.31, 30.14], [-9.11, 2.35, 29.08]], "relaxed_positions_A": [[-2.06, 0.38, 7.47], [-5.12, 2.64, 7.25], [-3.73, 4.0, 7.94], [-1.32, 1.64, 8.19], [-2.42, 2.64, 8.94], [-0.35, 1.06, 9.37], [-4.39, 4.26, 9.9], [-4.53, 0.08, 10.55], [-2.94, 2.99, 11.01], [-1.83, 4.82, 11.34], [-3.64, 1.05, 11.51], [-1.52, 2.23, 12.56], [-4.11, 3.91, 12.57], [-2.2, 0.28, 13.0], [-0.6, 3.25, 13.45], [-1.52, 4.39, 14.18], [-4.55, 2.39, 14.59], [-2.89, 0.4, 15.0], [-3.81, 1.54, 15.73], [-2.2, 4.51, 16.18], [-0.3, 0.87, 16.61], [-2.89, 2.55, 16.62], [-0.78, 3.73, 17.74], [-2.64, 0.02, 17.75], [-1.47, 1.77, 18.18], [-4.57, 4.75, 18.63], [-4.75, 0.49, 19.36], [-3.82, 3.89, 19.77], [-2.15, 1.9, 20.18], [-3.08, 3.03, 20.91], [-0.73, 0.62, 21.36], [-4.27, 2.37, 21.79], [-2.15, 4.05, 21.8], [-4.72, 5.24, 22.81], [-1.82, 1.48, 23.0], [-0.72, 3.29, 23.4], [-3.08, 0.8, 23.78], [-3.95, 2.01, 24.44], [-3.28, 5.19, 24.92], [-1.25, 3.63, 25.5], [-2.39, 4.64, 26.18], [-4.67, 2.26, 26.36], [-3.38, 3.67, 27.07], [-0.96, 0.53, 26.92], [-6.76, 0.38, 7.47], [-0.42, 2.64, 7.25], [-8.44, 4.0, 7.94], [-6.02, 1.64, 8.19], [-7.12, 2.64, 8.94], [-5.06, 1.06, 9.37], [-9.1, 4.26, 9.9], [-9.24, 0.08, 10.55], [-7.64, 2.99, 11.01], [-6.54, 4.82, 11.34], [-8.34, 1.05, 11.51], [-6.22, 2.23, 12.56], [-8.81, 3.91, 12.57], [-6.91, 0.28, 13.0], [-5.3, 3.25, 13.45], [-6.22, 4.39, 14.18], [-9.26, 2.39, 14.59], [-7.59, 0.4, 15.0], [-8.51, 1.54, 15.73], [-6.91, 4.51, 16.18], [-5.0, 0.87, 16.61], [-7.59, 2.55, 16.62], [-5.49, 3.73, 17.74], [-7.34, 0.02, 17.75], [-6.17, 1.77, 18.18], [-9.27, 4.75, 18.63], [-9.46, 0.49, 19.36], [-8.52, 3.89, 19.77], [-6.86, 1.9, 20.18], [-7.78, 3.03, 20.91], [-5.44, 0.62, 21.36], [-8.97, 2.37, 21.79], [-6.86, 4.05, 21.8], [-9.47, 5.24, 22.86], [-6.56, 1.47, 23.02], [-5.42, 3.3, 23.31], [-7.83, 0.83, 23.82], [-8.71, 2.01, 24.54], [-8.04, 5.2, 24.95], [-5.97, 3.59, 25.32], [-7.02, 4.62, 26.08], [-9.33, 2.31, 26.56], [-7.86, 3.68, 27.1], [-5.49, 0.46, 26.75], [-6.83, 3.85, 46.46], [-5.78, 2.71, 45.5], [-7.43, 2.33, 44.74], [-5.25, 3.77, 44.1], [-6.1, 5.29, 43.3], [-6.26, 1.35, 42.46], [-6.64, 4.05, 41.94], [-5.73, 2.59, 41.09], [-7.36, 2.48, 40.24], [-5.19, 3.83, 39.74], [-6.1, 5.29, 38.89], [-6.27, 1.36, 38.04], [-6.64, 4.05, 37.54], [-5.73, 2.59, 36.69], [-7.36, 2.48, 35.83], [-5.19, 3.83, 35.34], [-6.1, 5.29, 34.48], [-6.27, 1.37, 33.63], [-6.62, 4.06, 33.09], [-5.72, 2.61, 32.24], [-7.42, 2.45, 31.45], [-5.24, 3.69, 30.78], [-5.41, 0.06, 30.05], [-6.46, 1.24, 29.16], [-4.29, 2.5, 46.46], [-3.24, 1.36, 45.5], [-4.9, 0.98, 44.74], [-2.71, 2.42, 44.1], [-3.57, 3.94, 43.3], [-3.73, 0.0, 42.46], [-4.1, 2.7, 41.94], [-3.2, 1.24, 41.09], [-4.83, 1.13, 40.24], [-2.66, 2.48, 39.74], [-3.56, 3.94, 38.89], [-3.73, 0.01, 38.04], [-4.1, 2.7, 37.54], [-3.2, 1.24, 36.69], [-4.83, 1.13, 35.83], [-2.66, 2.48, 35.34], [-3.56, 3.94, 34.48], [-3.73, 0.02, 33.65], [-4.09, 2.71, 33.11], [-3.21, 1.24, 32.28], [-4.9, 1.08, 31.49], [-2.73, 2.28, 30.83], [-3.59, 4.15, 30.03], [-4.62, 5.34, 29.14], [-1.75, 1.16, 46.46], [-0.71, 0.02, 45.5], [-3.09, 5.02, 44.74], [-0.18, 1.08, 44.1], [-1.03, 2.59, 43.3], [-1.93, 4.05, 42.46], [-1.56, 1.36, 41.94], [-1.39, 5.29, 41.09], [-3.02, 5.18, 40.24], [-9.53, 1.13, 39.74], [-1.03, 2.59, 38.89], [-1.93, 4.05, 38.04], [-1.57, 1.35, 37.54], [-1.39, 5.29, 36.69], [-3.02, 5.18, 35.83], [-9.53, 1.13, 35.34], [-1.03, 2.59, 34.48], [-1.93, 4.06, 33.65], [-1.57, 1.35, 33.14], [-1.4, 5.28, 32.31], [-3.08, 5.11, 31.5], [-0.18, 1.0, 30.91], [-1.1, 2.67, 30.15], [-2.01, 3.95, 29.25], [-9.36, 5.2, 46.46], [-8.32, 4.06, 45.5], [-0.56, 3.67, 44.74], [-7.78, 5.12, 44.1], [-7.91, 1.24, 43.3], [-8.8, 2.7, 42.46], [-8.44, 0.01, 41.94], [-8.27, 3.94, 41.09], [-9.9, 3.83, 40.24], [-7.73, 5.18, 39.74], [-7.9, 1.24, 38.89], [-8.8, 2.7, 38.04], [-8.44, 0.01, 37.54], [-8.27, 3.94, 36.69], [-9.9, 3.83, 35.83], [-7.73, 5.18, 35.34], [-7.9, 1.24, 34.48], [-8.8, 2.71, 33.64], [-9.16, 5.39, 33.13], [-8.27, 3.94, 32.28], [-0.52, 3.76, 31.49], [-7.81, 5.04, 30.82], [-7.96, 1.33, 30.1], [-9.1, 2.36, 29.06]], "largest_force_eV_per_A": 0.09}, "run_times": ["structure search with the learned potential PET-MAD and D3 (184 atoms): 634 s on 16 vCPUs (AMD EPYC).", "r²SCAN+rVV10 potentials and edges of a bulk crystal in our DFT code, 2 runs (6 to 11 atoms): 4 to 7 s each on 16 vCPUs (AMD EPYC).", "HSE06 band edges of a bulk crystal in our DFT code, 2 runs (6 to 11 atoms): 5 to 8 s each on 16 vCPUs (AMD EPYC).", "r²SCAN+rVV10 relaxation of a slab in our DFT code, 3 runs (88 to 184 atoms): 72 to 1,266 s each on 16 vCPUs (Intel Xeon).", "r²SCAN+rVV10 single point of a slab in our DFT code, 3 runs (88 to 184 atoms): 37 to 168 s each on 16 vCPUs (Intel Xeon)."]}